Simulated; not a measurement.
{"series": "Adsorption of water and the alcohols, ROH, on Si(100)-(2×1), with one NH₂ and one H on each dimer, and every NH₂ on the same side of the row", "what_changes": "the group R", "about": "These values are gathered from the members' own records, and the series may have further members that aren't given here. A pair of members is compared in the methods that have both. The methods disagree on it if two put it in opposite orders, each by more than any stated margin, and it's otherwise too close to tell if one is within that margin. Signs are counted likewise. A percentage is null where the mean size is within the margin. Agreement between methods doesn't show that they're right.", "quantities": [{"quantity": "adsorption energy, in eV", "methods_and_checks": ["Plane-wave PAW DFT, with one adsorbate in a periodic slab's cell. A learned potential proposed the poses, r²SCAN+rVV10 relaxed the best, and the other functionals took its lowest structure, which they relaxed again on metals and left as it was elsewhere, so another form may be lower in them. Each value is for the lowest structure found in which the adsorbate stays whole, counted from the clean slab and the free adsorbate, and is negative for binding. A member that reacted in every start, or in effect in its lowest structure, is missing. Reactions weren't searched for and no barrier was calculated, so a member with no remark on a lower product may be only metastable too. Members can also differ in their cell, as each one's coverage shows, and unlike surfaces in their slab's thickness and in how fully they're ended."], "members": [{"member": "H2O", "note": "0.8 per nm²; hydrogen-bonded; its class is unchecked against measurements", "r²SCAN+rVV10": -0.55, "rev-vdW-DF2": -0.5, "RPBE-D3": -0.46, "HSE06-D3": -0.52, "ωB97M-V": -0.53}, {"member": "MeOH", "note": "0.8 per nm²; hydrogen-bonded; its class is unchecked against measurements", "r²SCAN+rVV10": -0.6, "rev-vdW-DF2": -0.59, "RPBE-D3": -0.53, "HSE06-D3": -0.59, "ωB97M-V": -0.58}, {"member": "EtOH", "note": "0.8 per nm²; hydrogen-bonded; its class is unchecked against measurements", "r²SCAN+rVV10": -0.64, "rev-vdW-DF2": -0.62, "RPBE-D3": -0.57, "HSE06-D3": -0.64, "ωB97M-V": -0.63}, {"member": "iPrOH", "note": "0.8 per nm²; hydrogen-bonded; its class is unchecked against measurements", "r²SCAN+rVV10": -0.65, "rev-vdW-DF2": -0.65, "RPBE-D3": -0.61, "HSE06-D3": -0.69, "ωB97M-V": -0.65}], "agreement": {"margin": 0.05, "all methods": {"on_each_member's_sign": {"agree": 4, "disagree": 0}, "on_each_pair's_order": {"agree": 2, "disagree": 0, "too_close_to_tell": 4}}, "rev-vdW-DF2 against r²SCAN+rVV10": {"on_each_member's_sign": {"agree": 4, "disagree": 0}, "on_each_pair's_order": {"agree": 2, "disagree": 0, "too_close_to_tell": 4}, "mean_difference": 0.02, "mean_absolute_difference_as_percent_of_the_mean_size": 3.3, "mean_absolute_difference_in_changes_between_members_as_percent_of_their_mean_size": 47.1}, "RPBE-D3 against r²SCAN+rVV10": {"on_each_member's_sign": {"agree": 4, "disagree": 0}, "on_each_pair's_order": {"agree": 2, "disagree": 0, "too_close_to_tell": 4}, "mean_difference": 0.0675, "mean_absolute_difference_as_percent_of_the_mean_size": 11.1, "mean_absolute_difference_in_changes_between_members_as_percent_of_their_mean_size": 44.1}, "HSE06-D3 against r²SCAN+rVV10": {"on_each_member's_sign": {"agree": 4, "disagree": 0}, "on_each_pair's_order": {"agree": 2, "disagree": 0, "too_close_to_tell": 4}, "mean_difference": 0.0, "mean_absolute_difference_as_percent_of_the_mean_size": 3.3, "mean_absolute_difference_in_changes_between_members_as_percent_of_their_mean_size": 64.7}, "ωB97M-V against r²SCAN+rVV10": {"on_each_member's_sign": {"agree": 4, "disagree": 0}, "on_each_pair's_order": {"agree": 2, "disagree": 0, "too_close_to_tell": 4}, "mean_difference": 0.0125, "mean_absolute_difference_as_percent_of_the_mean_size": 2.0, "mean_absolute_difference_in_changes_between_members_as_percent_of_their_mean_size": 20.6}}}]}